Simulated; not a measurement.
{"material": "P6₃mc GaN(0001)A on P-3m1 ZrS₂(0001)", "family": "junctions of semiconductors and insulators", "design": {"substrate": "ZrS2", "film": "GaN", "fit": 1}, "method": "One abrupt interface between two stoichiometric slabs in vacuum, at 0 K, with the film strained to the substrate. Indices are on the axes of each space group's standard setting. Each crystal was relaxed beforehand in r²SCAN+rVV10 in VASP. The learned potential PET-MAD ranked its faces and endings, and with D3 chose the arrangement, and but for magnetic metals and some other magnets set the film's thinning and inner displacements and each slab's far face, which DFT holds as they are. r²SCAN+rVV10 in our DFT code (PAW, 480 eV, dipole correction) relaxed up to 6 Å on each side of the interface, and the same atoms of each slab alone, for up to three pairs of endings. The values are those of the pair with the highest work of separation less the cost of its two cuts, which is the potential's less what the bare slabs gain in DFT. Band edges are those of the unstrained bulk crystals in HSE06, plus any spin–orbit shift from r²SCAN in VASP, lined up by the atoms' potentials in each slab's middle, and followed to the interface along any field there.", "check_against_measurements": {"summary": "The valence offsets were compared with published measurements on 103 pairs, whatever face was measured, and the conduction offsets on 40, many of them derived from measured gaps. They were 0.91 and 0.93 eV off (root mean square). Half of the valence offsets were within 0.38 eV, but 19 missed by over 1 eV, and the worst by 3.9 eV. Sorted afterwards, those with a face that is said to be made neutral by a partly filled plane, or with a warning of a field, did no better than predicting no change, and those with a gap of over 6 eV were about 1.2 eV off. The work and the dipole are unchecked. About a fifth of the library was added after this comparison: most of its magnets, ordered alloys and semimetals, every crystal of over 24 atoms, and those with Pr, Nd or a noble gas.", "properties": {"valence offset": {"bar": "missed, with a mean error in a change of 0.92 eV, against a bar of 0.35 and 1.76 for predicting no change", "least_change_taken_as_resolved": "0.95 eV"}, "conduction offset": {"bar": "missed, with a mean error in a change of 0.70 eV, against a bar of 0.35 and 1.42 for predicting no change", "least_change_taken_as_resolved": "0.95 eV"}}}, "warnings": ["Nothing tests how far the two crystals would react in time, or whether this interface could be grown. Other faces, endings or oxygen contents can give very different values."], "caution": "Some of these results are doubtful; see the notes after them.", "substrate": {"formula": "ZrS2", "space_group": "P-3m1", "lattice_lengths_A": [3.678, 3.678, 5.856], "face": "(0001)", "cells_in_the_ending": 1, "outer_planes_before_relaxing": "S, Zr at 1.4 Å, S at 2.9 Å", "on_the_relaxed_bare_face": "each element's outermost atom lies at a depth of 0.0 Å for S and 1.4 Å for Zr", "hse06_gap_eV": 1.67, "r2scan_rvv10_gap_without_spin_orbit_coupling_eV": 1.17, "spin_orbit_coupling_included": true, "bare_ionisation_energy_eV": 6.84, "bare_electron_affinity_eV": 5.17}, "film": {"formula": "GaN", "space_group": "P6_3mc", "lattice_lengths_A": [3.182, 3.182, 5.183], "face": "(0001)A", "cells_in_the_ending": 4, "outer_planes_before_relaxing": "N, Ga₄ at 2.0 Å, N₄ at 2.6 Å", "on_the_relaxed_bare_face": "each element's outermost atom lies at a depth of 0.0 Å for N and 1.1 Å for Ga", "note": "The lattice lengths are the unstrained crystal's, and the bare levels the strained film's.", "hse06_gap_eV": 3.2, "r2scan_rvv10_gap_without_spin_orbit_coupling_eV": 2.32, "spin_orbit_coupling_included": true, "bare_ionisation_energy_eV": 7.56, "bare_electron_affinity_eV": 4.36}, "fit": "4 cells of GaN(0001)A on 3 of ZrS₂(0001), with [2-1-10] along [1-100], in 35.1 Å² and 108 atoms; the film is strained by +0.1% and +0.1% in the plane and +0.0% along its normal", "values": {"valence_offset_eV": -1.47, "conduction_offset_eV": 0.06, "work_of_separation_J_per_m2": 1.36, "shortest_distance_across_A": 1.68, "interface_dipole_eV": -0.75, "alignment": "between types I and II, as the two conduction edges are nearly level"}, "standard_errors": {"valence_offset_eV": 0.15, "conduction_offset_eV": 0.15, "interface_dipole_eV": 0.15}, "definitions": {"valence_offset_eV": "The film's valence edge less the substrate's.", "conduction_offset_eV": "The film's conduction edge less the substrate's.", "work_of_separation_J_per_m2": "The energy to part the interface into two relaxed slabs, with the film still strained.", "shortest_distance_across_A": "The shortest distance between an atom of the substrate and one of the film.", "interface_dipole_eV": "How far joining raises the film's levels against the substrate's, from where a common vacuum level puts them.", "standard_errors": "Rough allowances for tied endings, a field in a slab, charge in r²SCAN's bands or a semimetal's gap on the k-mesh. They aren't statistical, and leave out the method's own error."}, "search": ["the learned potential PET-MAD, with D3's dispersion, relaxed 32 placings of 2 pairs of endings, and has a work of separation of 1.59 J/m² for this one", "ZrS₂ ends, before relaxing and in one cell of its face, in S, Zr at 1.4 Å, S at 2.9 Å", "GaN(0001)A is made neutral by a partly filled outer plane, and ends, before relaxing and in 4 cells of its face, in N, Ga₄ at 2.0 Å, N₄ at 2.6 Å"], "other_endings": ["in the same DFT with GaN ending in Ga₃, N₄ at 0.6 Å, Ga₄ at 2.6 Å, which ranks 1.04 J/m² behind: valence offset +0.05 eV, conduction offset +1.58 eV, dipole −1.17 eV and work of separation 0.66 J/m², with a bare ionisation energy of 5.62 eV for GaN and Ga–S nearest across (its joined cell's furthest atom, of Ga, moved 0.23 Å; less sure, for a field in a slab, next to no gap in the joined cell and states deep in a bare slab's gap)"], "bonding": "shortest distance across 1.68 Å (N–S, the film's atom first); contacts within 1.17 times their covalent radii and 0.7 Å of both atoms' shortest: N–S 2.8 per nm² at 1.68 Å, N–Zr 2.8 per nm² at 2.06 Å, Ga–S 8.5 per nm² at 2.34–2.36 Å", "structure": {"cell_A": [[0.0, 6.37, 0.0], [-5.517, -3.185, 0.0], [0.0, 0.0, 57.6]], "symbols": "S Zr S S Zr S S Zr S S Zr S S Zr S S Zr S S Zr S S Zr S S Zr S S Zr S S Zr S S Zr S N N N Ga Ga Ga Ga N N N N Ga Ga Ga Ga N N N N Ga Ga Ga Ga N N N N Ga Ga Ga Ga N N N N Ga Ga Ga Ga N N N N Ga Ga Ga Ga N N N N Ga Ga Ga Ga N N N N Ga Ga Ga Ga N N N N Ga Ga Ga Ga N", "substrate_atoms": 36, "positions_from_the_learned_potential_A": [[-1.84, 1.05, 6.84], [-3.68, -0.01, 8.28], [-3.68, 2.12, 9.71], [-1.84, 1.06, 12.63], [-3.68, -0.0, 14.07], [-3.68, 2.12, 15.52], [-1.84, 1.06, 18.49], [-3.68, -0.0, 19.93], [-3.68, 2.12, 21.37], [-1.69, 1.01, 24.29], [-3.62, 0.03, 25.54], [-3.4, 2.0, 27.17], [-3.68, 4.24, 6.84], [-0.0, 6.36, 8.28], [-0.0, 2.12, 9.71], [-3.68, -2.12, 12.63], [0.0, 0.0, 14.07], [0.0, 2.12, 15.52], [-3.68, -2.12, 18.49], [0.0, 0.0, 19.93], [0.0, 2.12, 21.37], [-3.81, -2.16, 24.29], [-5.5, 3.1, 25.87], [-0.01, 2.68, 27.32], [-0.0, 4.24, 6.84], [-1.84, 3.17, 8.28], [-1.84, 5.3, 9.71], [0.0, 4.25, 12.63], [-1.84, 3.19, 14.07], [-1.84, 5.31, 15.52], [0.0, 4.25, 18.49], [-1.84, 3.19, 19.93], [-1.84, 5.31, 21.37], [-5.5, 1.07, 24.23], [-1.87, 3.22, 25.52], [-2.07, -1.19, 27.19], [-1.84, 3.65, 50.76], [-4.65, 2.03, 50.76], [-4.65, -1.1, 50.76], [-2.92, -1.35, 50.15], [-2.92, 2.27, 50.16], [-0.03, 3.65, 50.22], [-5.3, -2.72, 50.16], [-2.79, -1.12, 48.22], [-2.79, 2.04, 48.22], [-0.03, 3.65, 48.2], [-0.05, 0.46, 48.22], [-1.87, 0.46, 47.59], [-1.85, 3.65, 47.59], [-4.65, 2.03, 47.59], [-4.65, -1.11, 47.59], [-1.87, 0.46, 45.64], [-1.87, 3.65, 45.64], [-4.63, 2.06, 45.64], [-4.63, -1.13, 45.64], [-2.79, -1.13, 45.0], [-2.79, 2.06, 45.0], [-0.04, 3.65, 45.0], [-0.04, 0.46, 45.0], [-2.79, -1.13, 43.05], [-2.79, 2.06, 43.05], [-0.04, 3.65, 43.05], [-0.04, 0.46, 43.05], [-1.87, 0.46, 42.41], [-1.87, 3.65, 42.41], [-4.63, 2.06, 42.41], [-4.63, -1.13, 42.41], [-1.87, 0.46, 40.46], [-1.87, 3.65, 40.46], [-4.63, 2.06, 40.46], [-4.63, -1.13, 40.46], [-2.79, -1.13, 39.82], [-2.79, 2.06, 39.82], [-0.04, 3.65, 39.82], [-0.04, 0.46, 39.82], [-2.79, -1.13, 37.87], [-2.79, 2.06, 37.87], [-0.04, 3.65, 37.87], [-0.04, 0.46, 37.87], [-1.87, 0.46, 37.23], [-1.87, 3.65, 37.23], [-4.63, 2.06, 37.23], [-4.63, -1.13, 37.23], [-1.87, 0.46, 35.27], [-1.87, 3.65, 35.27], [-4.63, 2.06, 35.27], [-4.63, -1.13, 35.27], [-2.79, -1.13, 34.64], [-2.79, 2.06, 34.64], [-0.04, 3.65, 34.64], [-0.04, 0.46, 34.64], [-2.77, -1.13, 32.67], [-2.81, 2.05, 32.66], [-0.04, 3.64, 32.66], [-0.04, 0.47, 32.67], [-1.87, 0.47, 32.07], [-1.88, 3.63, 32.08], [-4.66, 2.06, 32.07], [-4.61, -1.13, 32.09], [-1.88, 0.49, 30.07], [-1.88, 3.6, 30.07], [-4.7, 2.06, 30.07], [-4.57, -1.13, 30.13], [-2.74, -1.14, 29.53], [-2.85, 2.04, 29.51], [-0.03, 3.61, 29.54], [-0.03, 0.52, 29.46], [-5.51, -2.15, 27.6]], "relaxed_positions_A": [[-1.84, 1.05, 6.84], [-3.68, -0.01, 8.28], [-3.68, 2.12, 9.71], [-1.84, 1.06, 12.63], [-3.68, 0.0, 14.07], [-3.68, 2.12, 15.52], [-1.84, 1.06, 18.49], [-3.68, 0.0, 19.93], [-3.68, 2.12, 21.37], [-1.87, 0.95, 24.34], [-3.77, -0.12, 25.64], [-3.42, 2.01, 27.27], [-3.68, 4.24, 6.84], [-0.0, 6.36, 8.28], [-0.0, 2.12, 9.71], [-3.68, -2.12, 12.63], [0.0, 0.0, 14.07], [0.0, 2.12, 15.52], [-3.68, -2.12, 18.49], [0.0, 0.0, 19.93], [0.0, 2.12, 21.37], [-3.65, -2.22, 24.33], [-5.51, 3.33, 25.9], [-0.02, 2.71, 27.45], [-0.0, 4.24, 6.84], [-1.84, 3.17, 8.28], [-1.84, 5.3, 9.71], [0.0, 4.25, 12.63], [-1.84, 3.19, 14.07], [-1.84, 5.31, 15.52], [0.0, 4.25, 18.49], [-1.84, 3.19, 19.93], [-1.84, 5.31, 21.37], [-5.5, 1.18, 24.39], [-1.75, 3.08, 25.61], [-2.09, -1.18, 27.29], [-1.86, 3.64, 50.87], [-4.66, 2.02, 50.87], [-4.66, -1.11, 50.87], [-2.93, -1.35, 50.27], [-2.93, 2.27, 50.27], [-0.05, 3.65, 50.33], [-5.31, -2.73, 50.27], [-2.8, -1.12, 48.34], [-2.8, 2.04, 48.34], [-0.05, 3.65, 48.31], [-0.06, 0.46, 48.34], [-1.89, 0.46, 47.71], [-1.86, 3.65, 47.71], [-4.66, 2.03, 47.7], [-4.66, -1.11, 47.7], [-1.89, 0.46, 45.76], [-1.89, 3.65, 45.76], [-4.65, 2.05, 45.76], [-4.65, -1.13, 45.76], [-2.81, -1.13, 45.12], [-2.81, 2.05, 45.12], [-0.05, 3.65, 45.12], [-0.05, 0.46, 45.12], [-2.81, -1.13, 43.16], [-2.81, 2.05, 43.16], [-0.05, 3.65, 43.16], [-0.05, 0.46, 43.16], [-1.89, 0.46, 42.53], [-1.89, 3.65, 42.53], [-4.65, 2.05, 42.53], [-4.65, -1.13, 42.53], [-1.89, 0.46, 40.57], [-1.89, 3.65, 40.57], [-4.65, 2.05, 40.57], [-4.65, -1.13, 40.57], [-2.81, -1.13, 39.93], [-2.81, 2.05, 39.93], [-0.05, 3.65, 39.93], [-0.05, 0.46, 39.93], [-2.81, -1.13, 37.98], [-2.81, 2.05, 37.98], [-0.05, 3.65, 37.98], [-0.05, 0.46, 37.98], [-1.89, 0.46, 37.34], [-1.89, 3.65, 37.34], [-4.65, 2.05, 37.34], [-4.65, -1.13, 37.34], [-1.89, 0.46, 35.39], [-1.89, 3.65, 35.39], [-4.65, 2.05, 35.39], [-4.65, -1.13, 35.39], [-2.81, -1.13, 34.75], [-2.81, 2.05, 34.75], [-0.05, 3.65, 34.75], [-0.05, 0.46, 34.75], [-2.78, -1.13, 32.8], [-2.83, 2.05, 32.79], [-0.05, 3.64, 32.79], [-0.05, 0.47, 32.79], [-1.89, 0.47, 32.16], [-1.9, 3.63, 32.17], [-4.67, 2.06, 32.16], [-4.62, -1.13, 32.19], [-1.89, 0.5, 30.19], [-1.9, 3.6, 30.2], [-4.71, 2.07, 30.19], [-4.56, -1.12, 30.26], [-2.74, -1.13, 29.57], [-2.87, 2.05, 29.55], [-0.04, 3.61, 29.63], [-0.04, 0.53, 29.58], [-5.53, -2.13, 27.75]], "largest_force_eV_per_A": 0.048}, "notes_on_the_results": {"warnings": ["The slab of GaN carries a field, by which its levels are put 1.01 eV lower at the interface than in its middle. The values are less sure for that.", "Alone, the slab of GaN has states deep in its gap, as a face that isn't fully reconstructed does. Its bare levels, the dipole and the work may therefore be far from a real surface's, and so may the line-up where the crystals hardly bond.", "The joined cell has next to no gap in r²SCAN, so the offsets depend on how the states there are filled.", "Alone, the slab of GaN has rearranged, moving an atom of N by 2.0 Å. Its bare levels are that slab's, and the work is measured against it."]}, "run_times": ["structure search with the learned potential PET-MAD and D3 (108 atoms): 272 s on 16 vCPUs (AMD EPYC).", "r²SCAN+rVV10 potentials and edges of a bulk crystal in our DFT code, 2 runs (3 to 4 atoms): 6 to 11 s each on 16 vCPUs (Intel Xeon).", "HSE06 band edges of a bulk crystal in our DFT code, 2 runs (3 to 4 atoms): 8 to 9 s each on 16 vCPUs (AMD EPYC, Intel Xeon).", "r²SCAN+rVV10 relaxation of a slab in our DFT code, 6 runs (36 to 108 atoms): 42 to 1,308 s each on 16 vCPUs (AMD EPYC, Intel Xeon).", "r²SCAN+rVV10 single point of a slab in our DFT code, 5 runs (36 to 108 atoms): 15 to 156 s each on 16 vCPUs (AMD EPYC, Intel Xeon)."]}